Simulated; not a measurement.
{"formula": "Ti2(PO4)2(SeO4)", "space_group": "Cc", "property": "orbital make-up of the electronic states", "method": {"name": "r²SCAN, with Löwdin's projections of the states", "program": "our DFT code", "known_error": "In our tests on 61 crystals, our DFT code and VASP agreed within 0.05 eV on a centre and 1 point on a share nine times in ten, but another choice of orbitals often changes a share by 10 to 60% of itself, and typically moves a centre by 0.1 eV, or by 0.3 for an early metal's d and 0.7 for a metal's p."}, "notes": ["Our DFT code projects the states on free atoms' orbitals, made orthogonal by Löwdin's method, and our own script averages over energy, so counts and shares are approximate.", "A shell's centre is the mean energy of the middle 80% of its filled states, over all its element's atoms, and its marks are the means around their 10% and 90% points. Its count includes its share of the bonds, so a formally empty shell has one too.", "What a shell has below the lowest energy that is counted, as in the 2s bands of N, O and F, is left out, so its count can be short.", "Energies are from the valence-band top, and states are counted down to −12 eV. A shell may have gaps between its marks, so its centre is a mean and needn't be a level. Weight in a distant band can pull a mark far out, and the centre too.", "The shares of the highest filled and the lowest empty state are means over any states that are degenerate with them. Those within 0.3 eV can differ, since a flatter band nearby can outweigh that state.", "The rest of the states lies in shells that aren't named, such as most elements' outer s, or in no orbital, as between the atoms. Most metals' empty p shells aren't projected on, so their neighbours' counts and shares take in part of that weight.", "These states are calculated without spin–orbit coupling, which would split Se 4p.", "The remaining notes are on the crystal's structure and ground state.", "In a wide-gap oxide of Ti, V, Nb, Ta, Mo or W, the gap in r²SCAN is typically 0 to 15% below the measured edge of absorption, by our tests."], "structure": {"cell": {"a": 14.808, "b": 8.633, "c": 8.859, "beta": 123.96}, "sites": [["Ti", "4a", 0, 0.2298, 0], ["Ti", "4a", 0.2181, 0.2551, 0.6437], ["P", "4a", 0.1133, 0.0237, 0.8265], ["P", "4a", 0.2492, 0.396, 0.3278], ["Se", "4a", 0.4589, 0.0944, 0.8023], ["O", "4a", 0.0258, 0.0764, 0.167], ["O", "4a", 0.05, 0.1217, 0.8828], ["O", "4a", 0.0668, 0.3181, 0.4673], ["O", "4a", 0.1441, 0.3203, 0.1735], ["O", "4a", 0.1674, 0.1298, 0.7629], ["O", "4a", 0.1955, 0.0779, 0.484], ["O", "4a", 0.2425, 0.4279, 0.7924], ["O", "4a", 0.2624, 0.3711, 0.5114], ["O", "4a", 0.3496, 0.3319, 0.3394], ["O", "4a", 0.3629, 0.1695, 0.8191], ["O", "4a", 0.4382, 0.123, 0.6037], ["O", "4a", 0.4653, 0.0925, 0.3263]], "relaxed_in": "r²SCAN", "starting_structure": "a guess, made by putting other elements into another crystal's structure, and relaxing or resizing it with learned potentials"}, "values": {"filled_shells": {"Ti 3d": {"electrons_per_atom": 1.9, "centre_eV": -3.89, "lower_mark_eV": -7.3, "upper_mark_eV": -1.2}, "P 3p": {"electrons_per_atom": 1.0, "centre_eV": -5.03, "lower_mark_eV": -6.1, "upper_mark_eV": -2.1}, "Se 4p": {"electrons_per_atom": 1.3, "centre_eV": -6.25, "lower_mark_eV": -7.0, "upper_mark_eV": -3.5}, "O 2p": {"electrons_per_atom": 4.9, "centre_eV": -2.84, "lower_mark_eV": -6.6, "upper_mark_eV": -0.5}}, "shares_within_0.3_eV_of_the_valence_band_top_percent": {"O 2p": 97, "Ti 3d": 2, "the rest": 1}, "shares_within_0.3_eV_of_the_conduction_band_bottom_percent": {"Ti 3d": 78, "O 2p": 13, "P 3p": 2, "Se 4p": 1, "the rest": 6}, "shares_of_the_highest_filled_state_percent": {"O 2p": 99, "the rest": 1}, "shares_of_the_lowest_empty_state_percent": {"Ti 3d": 72, "O 2p": 13, "P 3p": 2, "Se 4p": 1, "the rest": 11}}, "ground_state": {"method": "r²SCAN", "program": "our DFT code", "energy_above_hull_meV_per_atom": 0, "magnetic_order": "none"}, "run_times": {"this_property": ["Our DFT code, r²SCAN single point with density of states (34 atoms, 4×4×4 k-mesh, 8×8×8 k-mesh for the density of states): 2.6 min on 16 vCPUs (AMD EPYC)."]}}